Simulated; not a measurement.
{"formula": "CsBaHg4", "space_group": "P6/mmm", "property": "plasma frequency and Fermi velocity", "method": {"name": "r²SCAN", "program": "The DFT code and BoltzTraP2 26.3.1", "known_error": "In our tests on 28 metals, its plasma frequencies missed the measured ones by 13% in the median and were mostly too high, most of all in the magnets Fe and FeSn, at 1.7 and 2.6 times the measured."}, "notes": ["BoltzTraP2 interpolated the bands from 1320 irreducible k-points. The sums over the Fermi surface are at 300 K, without spin–orbit coupling. The plasma frequency is Drude's, unscreened. All electrons are taken to have one mean free path λ, which isn't calculated. Correlations that make electrons heavier are left out."], "values": {"plasma_frequency_eV": 3.13, "rms_fermi_velocity_1e5_m_per_s": 4.91, "resistivity_times_mean_free_path_1e-16_ohm_m2": 26.2, "lowest_plasma_frequency_eV": 1.56, "highest_plasma_frequency_eV": 3.68, "resistivity_times_mean_free_path_along_best_axis_1e-16_ohm_m2": 19.9, "resistivity_times_mean_free_path_along_worst_axis_1e-16_ohm_m2": 73.1}, "structure": {"cell": {"a": 5.245, "c": 9.223}, "sites": [["Cs", "1a", 0, 0, 0], ["Ba", "1b", 0, 0, 0.5], ["Hg", "4h", "1/3", "2/3", 0.2934]], "relaxed_in": "r²SCAN", "starting_structure": "a guess, made by putting other elements into another crystal's structure, and relaxing or resizing it with learned potentials"}, "ground_state": {"method": "r²SCAN", "program": "dft", "energy_above_hull_meV_per_atom": 8, "magnetic_order": "none"}, "notes_on_the_results": {"notes": ["The plasma frequency is 3.68 eV in the ab plane and 1.56 along c, with a root mean square of 3.13. On their own k-mesh, these sums have 0.57 states per eV and atom at the Fermi level.", "The resistivity times λ is 19.9 × 10⁻¹⁶ Ω m² in the ab plane and 73.1 along c, with a harmonic mean of 26.2."]}, "run_times": {"this_property": ["r²SCAN single point with band energies, 2 runs (6 atoms, 320 k-points): 24 s (bands at 36 k-points) and 43 s (bands at 84 k-points) on 4 vCPUs (Intel Xeon).", "r²SCAN single point with band energies, 7 runs (6 atoms, 320 k-points): from 9 s (bands at 216 k-points) to 22 s (bands at 1,320 k-points) on 16 vCPUs (Intel Xeon), summing to 1.8 min.", "BoltzTraP2, band interpolation and Boltzmann transport, 5 runs (6 atoms, 4 bands): from 2 s (36 irreducible k-points) to 12 s (1,320 irreducible k-points) on 4 vCPUs (AMD EPYC), summing to 24 s.", "Together these used 35 vCPU-minutes."]}}